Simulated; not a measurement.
{"series": "Reactions with SiCl4 in the gas: exchange of ligands, by its Si–Cl, at a precursor's I", "what_changes": "the precursor, which may be a fragment of one or the product of its earlier exchanges, and may never have been made", "about": "These values are gathered from the members' own records, and the series may have further members that aren't given here. A pair of members is compared in the methods that have both. The methods disagree on it if two put it in opposite orders, each by more than any stated margin, and it's otherwise too close to tell if one is within that margin. Signs are counted likewise. A percentage is null where the mean size is within the margin. Agreement between methods doesn't show that they're right.", "quantities": [{"quantity": "the reaction's enthalpy at 298 K, in kJ/mol", "methods_and_checks": ["Single points in def2-TZVPD in PySCF, on ωB97X-D3(BJ) structures (or in a few cases ωB97X-V's) that the learned potential OrbMol-v2 proposed, with harmonic thermal terms. Each is one reaction of free molecules in the gas, which was listed by rule, and the pair may react faster in another way. Against measurements on small molecules, ωB97M-V missed three of our five marks. Its reaction enthalpies are off by 7 kJ/mol on average (8%) in 27 cases with no transition metal, which passed, and by 20 (24%) in 14 with one, which missed. Its 16 rates of abstraction are off threefold on average, which passed. Its 12 other rates are off twentyfold, and their changes between like cases by 106%, which missed. The worst are its only two of transition metals: Ti(NMe2)4 with NH3 is ten million times too slow, for no known reason, and Fe(CO)4 with H2, which changes spin, 20,000 times too fast. Its 20 activation energies are off by 7 kJ/mol (42%), which missed. In that order CCSD(T), which lacks that Ti case, is off by 6%, 16%, elevenfold, eightfold and 21%. Four more cases have no calculated rate. Nearly all the rates are of silanes and germanes, and none is of Mo, W, Ru, Rh or Ir, nor of an exchange between centres, a silylation, an addition to an oxo or a transfer of O."], "members": [{"member": "CuI + SiCl4 → CuCl + SiCl3I", "ωB97M-V": 63.0, "PW6B95-D3(BJ)": 63.2, "PBE0-D3(BJ)": 61.4, "r²SCAN-D4": 62.9}, {"member": "HfI4 + SiCl4 → HfClI3 + SiCl3I", "ωB97M-V": 3.5, "PW6B95-D3(BJ)": 5.3, "PBE0-D3(BJ)": 3.4, "r²SCAN-D4": 3.4}, {"member": "MoI4 + SiCl4 → MoClI3 + SiCl3I (MoI4 as a triplet) (MoClI3 as a triplet)", "ωB97M-V": 25.5, "PW6B95-D3(BJ)": 29.6, "PBE0-D3(BJ)": 26.8, "r²SCAN-D4": 27.4}, {"member": "MoO2I2 + SiCl4 → MoO2ClI + SiCl3I", "ωB97M-V": 20.0, "PW6B95-D3(BJ)": 21.7, "PBE0-D3(BJ)": 19.4, "r²SCAN-D4": 20.4}, {"member": "NbI5 + SiCl4 → NbClI4 + SiCl3I", "ωB97M-V": 7.9, "PW6B95-D3(BJ)": 14.6, "PBE0-D3(BJ)": 11.2, "r²SCAN-D4": 8.0}, {"member": "TaI5 + SiCl4 → TaClI4 + SiCl3I", "ωB97M-V": 1.1, "PW6B95-D3(BJ)": 7.0, "PBE0-D3(BJ)": 3.9, "r²SCAN-D4": 1.0}, {"member": "TiI4 + SiCl4 → TiClI3 + SiCl3I", "note": "Its own record has doubts.", "ωB97M-V": 8.0, "PBE0-D3(BJ)": 9.0, "r²SCAN-D4": 10.0}], "agreement": {"margin": 4.0, "all methods": {"on_each_member's_sign": {"agree": 5, "disagree": 0, "too_close_to_tell": 2}, "on_each_pair's_order": {"agree": 19, "disagree": 0, "too_close_to_tell": 2}}, "PBE0-D3(BJ) against ωB97M-V": {"on_each_member's_sign": {"agree": 5, "disagree": 0, "too_close_to_tell": 2}, "on_each_pair's_order": {"agree": 19, "disagree": 0, "too_close_to_tell": 2}, "mean_difference": 0.871, "mean_absolute_difference_as_percent_of_the_mean_size": 8.3, "mean_absolute_difference_in_changes_between_members_as_percent_of_their_mean_size": 9.5}, "r²SCAN-D4 against ωB97M-V": {"on_each_member's_sign": {"agree": 5, "disagree": 0, "too_close_to_tell": 2}, "on_each_pair's_order": {"agree": 19, "disagree": 0, "too_close_to_tell": 2}, "mean_difference": 0.586, "mean_absolute_difference_as_percent_of_the_mean_size": 3.6, "mean_absolute_difference_in_changes_between_members_as_percent_of_their_mean_size": 4.5}, "PW6B95-D3(BJ) against ωB97M-V": {"on_each_member's_sign": {"agree": 4, "disagree": 0, "too_close_to_tell": 2}, "on_each_pair's_order": {"agree": 14, "disagree": 0, "too_close_to_tell": 1}, "mean_difference": 3.4, "mean_absolute_difference_as_percent_of_the_mean_size": 16.9, "mean_absolute_difference_in_changes_between_members_as_percent_of_their_mean_size": 12.2}}}, {"quantity": "the enthalpy of the fastest path's highest saddle over the free reactants at 298 K, in kJ/mol", "methods_and_checks": ["Single points in def2-TZVPD in PySCF, on ωB97X-D3(BJ) structures (or in a few cases ωB97X-V's) that the learned potential OrbMol-v2 proposed, with harmonic thermal terms. Each is one reaction of free molecules in the gas, which was listed by rule, and the pair may react faster in another way. Against measurements on small molecules, ωB97M-V missed three of our five marks. Its reaction enthalpies are off by 7 kJ/mol on average (8%) in 27 cases with no transition metal, which passed, and by 20 (24%) in 14 with one, which missed. Its 16 rates of abstraction are off threefold on average, which passed. Its 12 other rates are off twentyfold, and their changes between like cases by 106%, which missed. The worst are its only two of transition metals: Ti(NMe2)4 with NH3 is ten million times too slow, for no known reason, and Fe(CO)4 with H2, which changes spin, 20,000 times too fast. Its 20 activation energies are off by 7 kJ/mol (42%), which missed. In that order CCSD(T), which lacks that Ti case, is off by 6%, 16%, elevenfold, eightfold and 21%. Four more cases have no calculated rate. Nearly all the rates are of silanes and germanes, and none is of Mo, W, Ru, Rh or Ir, nor of an exchange between centres, a silylation, an addition to an oxo or a transfer of O."], "members": [{"member": "CuI + SiCl4 → CuCl + SiCl3I", "ωB97M-V": 58.5, "PW6B95-D3(BJ)": 43.8, "PBE0-D3(BJ)": 37.4, "r²SCAN-D4": -9.2}, {"member": "HfI4 + SiCl4 → HfClI3 + SiCl3I", "ωB97M-V": 104.6, "PW6B95-D3(BJ)": 90.4, "PBE0-D3(BJ)": 92.0, "r²SCAN-D4": 107.1}, {"member": "MoI4 + SiCl4 → MoClI3 + SiCl3I (MoI4 as a triplet) (MoClI3 as a triplet)", "ωB97M-V": 106.6, "PW6B95-D3(BJ)": 93.3, "PBE0-D3(BJ)": 92.3, "r²SCAN-D4": 111.7}, {"member": "MoO2I2 + SiCl4 → MoO2ClI + SiCl3I", "ωB97M-V": 128.8, "PW6B95-D3(BJ)": 119.3, "PBE0-D3(BJ)": 118.1, "r²SCAN-D4": 132.7}, {"member": "NbI5 + SiCl4 → NbClI4 + SiCl3I", "ωB97M-V": 97.3, "PW6B95-D3(BJ)": 80.0, "PBE0-D3(BJ)": 85.2, "r²SCAN-D4": 103.7}, {"member": "TaI5 + SiCl4 → TaClI4 + SiCl3I", "ωB97M-V": 93.2, "PW6B95-D3(BJ)": 77.0, "PBE0-D3(BJ)": 81.8, "r²SCAN-D4": 100.1}, {"member": "TiI4 + SiCl4 → TiClI3 + SiCl3I", "note": "Its own record has doubts.", "ωB97M-V": 125.2, "PBE0-D3(BJ)": 108.4, "r²SCAN-D4": 126.7}], "agreement": {"margin": 4.0, "all methods": {"on_each_member's_sign": {"agree": 6, "disagree": 1}, "on_each_pair's_order": {"agree": 17, "disagree": 0, "too_close_to_tell": 4}}, "PBE0-D3(BJ) against ωB97M-V": {"on_each_member's_sign": {"agree": 7, "disagree": 0}, "on_each_pair's_order": {"agree": 18, "disagree": 0, "too_close_to_tell": 3}, "mean_difference": -14.1, "mean_absolute_difference_as_percent_of_the_mean_size": 13.9, "mean_absolute_difference_in_changes_between_members_as_percent_of_their_mean_size": 15.6}, "r²SCAN-D4 against ωB97M-V": {"on_each_member's_sign": {"agree": 6, "disagree": 1}, "on_each_pair's_order": {"agree": 17, "disagree": 0, "too_close_to_tell": 4}, "mean_difference": -5.91, "mean_absolute_difference_as_percent_of_the_mean_size": 13.2, "mean_absolute_difference_in_changes_between_members_as_percent_of_their_mean_size": 83.1}, "PW6B95-D3(BJ) against ωB97M-V": {"on_each_member's_sign": {"agree": 6, "disagree": 0}, "on_each_pair's_order": {"agree": 13, "disagree": 0, "too_close_to_tell": 2}, "mean_difference": -14.2, "mean_absolute_difference_as_percent_of_the_mean_size": 14.5, "mean_absolute_difference_in_changes_between_members_as_percent_of_their_mean_size": 12.1}}}]}